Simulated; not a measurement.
{"series": "Adsorption of the hydrides of Ge, As, Se and Br on Si₀.₅Ge₀.₅(100), with OH on each dimer's Si and H on its Ge, on alternate sides of the row", "what_changes": "the element", "about": "These values are gathered from the members' own records, and the series may have further members that aren't given here. A pair of members is compared in the methods that have both. The methods disagree on it if two put it in opposite orders, each by more than any stated margin, and it's otherwise too close to tell if one is within that margin. Signs are counted likewise. A percentage is null where the mean size is within the margin. Agreement between methods doesn't show that they're right.", "quantities": [{"quantity": "adsorption energy, in eV", "methods_and_checks": ["Plane-wave PAW DFT, with one adsorbate in a periodic slab's cell. A learned potential proposed the poses, r²SCAN+rVV10 relaxed the best, and the other functionals took its lowest structure, which they relaxed again on metals and left as it was elsewhere, so another form may be lower in them. Each value is for the lowest structure found in which the adsorbate stays whole, counted from the clean slab and the free adsorbate, and is negative for binding. A member that reacted in every start, or in effect in its lowest structure, is missing. Reactions weren't searched for and no barrier was calculated, so a member with no remark on a lower product may be only metastable too. Members can also differ in their cell, as each one's coverage shows, and unlike surfaces in their slab's thickness and in how fully they're ended."], "members": [{"member": "GeH4", "note": "0.8 per nm²; no bond to the surface; its class is unchecked against measurements", "r²SCAN+rVV10": -0.27, "rev-vdW-DF2": -0.24, "RPBE-D3": -0.23, "HSE06-D3": -0.36, "ωB97M-V": -0.33}, {"member": "AsH3", "note": "0.8 per nm²; no bond to the surface; its class is unchecked against measurements", "r²SCAN+rVV10": -0.27, "rev-vdW-DF2": -0.25, "RPBE-D3": -0.26, "HSE06-D3": -0.36, "ωB97M-V": -0.3}, {"member": "HBr", "note": "0.8 per nm²; hydrogen-bonded; its class is unchecked against measurements", "r²SCAN+rVV10": -0.47, "rev-vdW-DF2": -0.45, "RPBE-D3": -0.42, "HSE06-D3": -0.52, "ωB97M-V": -0.4}], "agreement": {"margin": 0.05, "all methods": {"on_each_member's_sign": {"agree": 3, "disagree": 0}, "on_each_pair's_order": {"agree": 2, "disagree": 0, "too_close_to_tell": 1}}, "rev-vdW-DF2 against r²SCAN+rVV10": {"on_each_member's_sign": {"agree": 3, "disagree": 0}, "on_each_pair's_order": {"agree": 2, "disagree": 0, "too_close_to_tell": 1}, "mean_difference": 0.0233, "mean_absolute_difference_as_percent_of_the_mean_size": 6.9, "mean_absolute_difference_in_changes_between_members_as_percent_of_their_mean_size": 5.0}, "RPBE-D3 against r²SCAN+rVV10": {"on_each_member's_sign": {"agree": 3, "disagree": 0}, "on_each_pair's_order": {"agree": 2, "disagree": 0, "too_close_to_tell": 1}, "mean_difference": 0.0333, "mean_absolute_difference_as_percent_of_the_mean_size": 9.9, "mean_absolute_difference_in_changes_between_members_as_percent_of_their_mean_size": 20.0}, "HSE06-D3 against r²SCAN+rVV10": {"on_each_member's_sign": {"agree": 3, "disagree": 0}, "on_each_pair's_order": {"agree": 2, "disagree": 0, "too_close_to_tell": 1}, "mean_difference": -0.0767, "mean_absolute_difference_as_percent_of_the_mean_size": 22.8, "mean_absolute_difference_in_changes_between_members_as_percent_of_their_mean_size": 20.0}, "ωB97M-V against r²SCAN+rVV10": {"on_each_member's_sign": {"agree": 3, "disagree": 0}, "on_each_pair's_order": {"agree": 2, "disagree": 0, "too_close_to_tell": 1}, "mean_difference": -0.00667, "mean_absolute_difference_as_percent_of_the_mean_size": 15.8, "mean_absolute_difference_in_changes_between_members_as_percent_of_their_mean_size": 65.0}}}]}